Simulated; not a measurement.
{"series": "Pairs of an interstitial N with a defect between the sites in monoclinic HfO2, at the charge 0", "what_changes": "the partner", "about": "These values are gathered from the members' own records, and the series may have further members that aren't given here. A pair of members is compared in the methods that have both. The methods disagree on it if two put it in opposite orders, each by more than any stated margin, and it's otherwise too close to tell if one is within that margin. Signs are counted likewise. A percentage is null where the mean size is within the margin. Agreement between methods doesn't show that they're right.", "quantities": [{"quantity": "the relaxation volume, in Å³", "methods_and_checks": ["Plane-wave PAW DFT, from supercells' stresses, with each method on its own lattice. Against measurements, and as a share of their mean size, HSE06 missed the volumes of 12 dopants in Si, Ge, GaAs and diamond by 20% on average, the pressure shifts of 16 levels in Si, Ge, GaAs and InP by 19%, and the traceless dipoles of 6 defects in Si and diamond by 26%, with every clear sign right. Most of those levels' shifts are largely the band's own. No other host was checked, and so no oxide or nitride."], "members": [{"member": "an interstitial H", "HSE06": 2.7, "DD-r²SCAN": 2.2, "r²SCAN": 2.6}, {"member": "an interstitial N", "HSE06": 11.4, "DD-r²SCAN": 13.1, "r²SCAN": 12.6}], "agreement": {"margin": 0.7, "all methods": {"on_each_member's_sign": {"agree": 2, "disagree": 0}, "on_each_pair's_order": {"agree": 1, "disagree": 0}}, "DD-r²SCAN against HSE06": {"on_each_member's_sign": {"agree": 2, "disagree": 0}, "on_each_pair's_order": {"agree": 1, "disagree": 0}, "mean_difference": 0.6, "mean_absolute_difference_as_percent_of_the_mean_size": 15.6, "mean_absolute_difference_in_changes_between_members_as_percent_of_their_mean_size": 25.3}, "r²SCAN against HSE06": {"on_each_member's_sign": {"agree": 2, "disagree": 0}, "on_each_pair's_order": {"agree": 1, "disagree": 0}, "mean_difference": 0.55, "mean_absolute_difference_as_percent_of_the_mean_size": 9.2, "mean_absolute_difference_in_changes_between_members_as_percent_of_their_mean_size": 14.9}}}]}